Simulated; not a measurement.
{"material": "P-4m2 InGaAs₂(100) [zincblende (110)] on C222₁ Y₃TaO₇(100)", "family": "junctions of semiconductors and insulators", "design": {"substrate": "Y3TaO7", "film": "InGaAs2", "fit": 1}, "method": "One abrupt interface between two stoichiometric slabs in vacuum, at 0 K, with the film strained to the substrate. Indices are on the axes of each space group's standard setting. Each crystal was relaxed beforehand in r²SCAN+rVV10 in VASP. The learned potential PET-MAD ranked its faces and endings, and with D3 chose the arrangement, and but for magnetic metals and some other magnets set the film's thinning and inner displacements and each slab's far face, which DFT holds as they are. r²SCAN+rVV10 in our DFT code (PAW, 480 eV, dipole correction) relaxed up to 6 Å on each side of the interface, and the same atoms of each slab alone, for up to three pairs of endings. The values are those of the pair with the highest work of separation less the cost of its two cuts, which is the potential's less what the bare slabs gain in DFT. Band edges are those of the unstrained bulk crystals in HSE06, plus any spin–orbit shift from r²SCAN in VASP, lined up by the atoms' potentials in each slab's middle, and followed to the interface along any field there.", "check_against_measurements": {"summary": "The valence offsets were compared with published measurements on 103 pairs, whatever face was measured, and the conduction offsets on 40, many of them derived from measured gaps. They were 0.91 and 0.93 eV off (root mean square). Half of the valence offsets were within 0.38 eV, but 19 missed by over 1 eV, and the worst by 3.9 eV. Sorted afterwards, those with a face that is said to be made neutral by a partly filled plane, or with a warning of a field, did no better than predicting no change, and those with a gap of over 6 eV were about 1.2 eV off. The work and the dipole are unchecked. About a fifth of the library was added after this comparison: most of its magnets, ordered alloys and semimetals, every crystal of over 24 atoms, and those with Pr, Nd or a noble gas.", "properties": {"valence offset": {"bar": "missed, with a mean error in a change of 0.92 eV, against a bar of 0.35 and 1.76 for predicting no change", "least_change_taken_as_resolved": "0.95 eV"}, "conduction offset": {"bar": "missed, with a mean error in a change of 0.70 eV, against a bar of 0.35 and 1.42 for predicting no change", "least_change_taken_as_resolved": "0.95 eV"}}}, "warnings": ["Under this face, InGaAs₂'s ordered cell has planes with unlike shares of In and Ga, where a random alloy's are alike. So its bare levels and the values belong to this ordering and ending, and needn't be the alloy's.", "InGaAs₂ is a small ordered cell, which stands for a crystal whose mixed atoms are usually disordered. Its gap and band edges may differ from a random one's by a few tenths of an eV.", "Nothing tests how far the two crystals would react in time, or whether this interface could be grown. Other faces, endings or oxygen contents can give very different values."], "caution": "Some of these results are doubtful; see the notes after them.", "substrate": {"formula": "Y3TaO7", "space_group": "C222_1", "lattice_lengths_A": [7.451, 10.467, 7.424], "face": "(100)", "cells_in_the_ending": 1, "outer_planes_before_relaxing": "YO, YO at 0.6 Å, O₂ at 0.8 Å, YTa₂O₆ at 2.2 Å (the cut goes through a plane of Y₂O₄, and leaves it partly filled, with YO)", "on_the_relaxed_bare_face": "each element's outermost atom lies at a depth of 0.0 Å for O, 0.2 Å for Y and 1.9 Å for Ta", "hse06_gap_eV": 5.07, "r2scan_rvv10_gap_without_spin_orbit_coupling_eV": 4.06, "spin_orbit_coupling_included": true, "bare_ionisation_energy_eV": 5.74, "bare_electron_affinity_eV": 0.68}, "film": {"formula": "InGaAs2", "space_group": "P-4m2", "lattice_lengths_A": [4.129, 4.129, 5.929], "face": "(100)", "cells_in_the_ending": 1, "outer_planes_before_relaxing": "InAs, GaAs at 2.1 Å", "on_the_relaxed_bare_face": "each element's outermost atom lies at a depth of 0.0 Å for As, 0.6 Å for In and 2.1 Å for Ga", "note": "The lattice lengths are the unstrained crystal's, and the bare levels the strained film's.", "hse06_gap_eV": 0.56, "r2scan_rvv10_gap_without_spin_orbit_coupling_eV": 0.33, "spin_orbit_coupling_included": true, "bare_ionisation_energy_eV": 5.02, "bare_electron_affinity_eV": 4.46}, "fit": "3 cells of InGaAs₂(100) on 1 of Y₃TaO₇(100), with [011] along [001], in 77.7 Å² and 182 atoms; the film is strained by +3.6% and +2.1% in the plane and −1.5% along its normal", "values": {"valence_offset_eV": 2.67, "conduction_offset_eV": -1.84, "work_of_separation_J_per_m2": 0.9, "shortest_distance_across_A": 2.19, "interface_dipole_eV": 1.94, "alignment": "straddling (type I), with the lower conduction edge in InGaAs₂ and the higher valence edge in InGaAs₂"}, "standard_errors": {}, "definitions": {"valence_offset_eV": "The film's valence edge less the substrate's.", "conduction_offset_eV": "The film's conduction edge less the substrate's.", "work_of_separation_J_per_m2": "The energy to part the interface into two relaxed slabs, with the film still strained.", "shortest_distance_across_A": "The shortest distance between an atom of the substrate and one of the film.", "interface_dipole_eV": "How far joining raises the film's levels against the substrate's, from where a common vacuum level puts them."}, "search": ["the learned potential PET-MAD, with D3's dispersion, relaxed 128 placings of 4 pairs of endings, and has a work of separation of 0.91 J/m² for this one", "Y₃TaO₇ ends, before relaxing and in one cell of its face, in YO, YO at 0.6 Å, O₂ at 0.8 Å, YTa₂O₆ at 2.2 Å (the cut goes through a plane of Y₂O₄, and leaves it partly filled, with YO)", "InGaAs₂ ends, before relaxing and in one cell of its face, in InAs, GaAs at 2.1 Å", "InGaAs₂'s indices are on its ordered cell's axes, and its (100) is the (110) face of its parent zincblende"], "other_endings": ["in the same DFT with InGaAs₂ ending in GaAs, InAs at 2.1 Å, which ranks 0.03 J/m² behind: valence offset +2.72 eV, conduction offset −1.78 eV, dipole +2.23 eV and work of separation 0.87 J/m², with a bare ionisation energy of 5.25 eV for InGaAs₂ and Ga–O nearest across (its joined cell's furthest atom, of Ga, moved 0.76 Å)", "in the same DFT with Y₃TaO₇ ending in Y₂, O₄ at 0.5 Å, YTa₂O₆ at 2.0 Å, Y at 2.2 Å (the cut goes through a plane of Y₄O₂, and leaves it partly filled, with Y₂), which ranks 0.33 J/m² behind: valence offset +2.33 eV, conduction offset −2.18 eV, dipole +1.73 eV and work of separation 0.67 J/m², with a bare ionisation energy of 5.62 eV for Y₃TaO₇ and In–O nearest across (its joined cell's furthest atom, of O, moved 1.26 Å; less sure, for a rearranged joined cell and a rearranged bare slab)"], "bonding": "shortest distance across 2.19 Å (In–O, the film's atom first); contacts within 1.17 times their covalent radii and 0.7 Å of both atoms' shortest: In–O 2.6 per nm² at 2.19–2.20 Å, As–Y 3.9 per nm² at 2.91–3.25 Å", "structure": {"cell_A": [[7.424, 0.0, 0.0], [0.0, 10.467, 0.0], [0.0, 0.0, 57.6]], "symbols": "O Y Y O O O Y Ta O O O O O O Ta Y O O O O Y Y Y Y O O O O Y Ta O O O O O O Ta Y O O O O Y Y Y Y O O O O Y Ta O O O O O O Ta Y O O O O Y Y Y Y O O O O Y Ta O O O O O O Ta Y O O O O Y Y Y Y O O O O Y Ta O O O O O O Ta Y O O O Y Y O Ga As In As Ga As In As Ga As In As Ga As In As Ga As In As Ga As In As Ga As In As Ga As In As Ga As In As Ga As In As Ga As In As Ga As In As Ga As In As Ga As In As Ga As In As Ga As In As Ga As In As Ga As In As", "substrate_atoms": 110, "positions_from_the_learned_potential_A": [[3.77, 9.03, 7.18], [2.03, 7.79, 7.42], [5.39, 7.5, 7.53], [0.13, 6.5, 7.6], [3.51, 6.34, 7.67], [4.54, 3.68, 8.18], [3.72, 10.34, 9.1], [3.82, 4.97, 9.12], [1.89, 1.14, 9.19], [5.85, 8.8, 9.05], [1.84, 4.64, 9.08], [5.58, 5.99, 9.24], [1.73, 8.83, 9.19], [5.5, 1.01, 9.48], [0.07, 5.37, 9.28], [7.42, 10.43, 9.6], [7.05, 3.77, 10.16], [0.27, 6.44, 10.76], [3.79, 3.91, 10.79], [3.56, 6.52, 10.76], [1.8, 2.71, 10.71], [5.55, 7.63, 10.97], [5.46, 2.42, 11.11], [1.97, 7.98, 11.24], [0.2, 1.31, 11.44], [7.22, 9.14, 11.46], [3.35, 1.37, 11.65], [3.98, 9.22, 11.39], [3.68, 5.2, 12.71], [3.71, 0.0, 12.93], [1.86, 6.69, 12.93], [5.57, 3.78, 12.93], [1.86, 9.76, 12.93], [5.57, 0.7, 12.93], [1.86, 3.88, 12.93], [5.57, 6.58, 12.93], [0.0, 0.0, 12.94], [0.0, 5.23, 13.13], [7.12, 9.13, 14.31], [0.31, 1.34, 14.31], [3.9, 9.18, 14.46], [3.52, 1.29, 14.46], [1.8, 8.03, 14.67], [5.62, 2.43, 14.67], [5.51, 7.67, 14.93], [1.91, 2.8, 14.93], [0.19, 6.52, 15.14], [7.24, 3.95, 15.14], [3.4, 6.57, 15.29], [4.02, 3.9, 15.29], [3.71, 0.0, 16.47], [3.71, 5.23, 16.65], [1.86, 1.45, 16.66], [5.57, 9.01, 16.66], [1.86, 4.53, 16.66], [5.57, 5.94, 16.66], [1.86, 9.12, 16.66], [5.57, 1.35, 16.66], [0.0, 5.23, 16.67], [0.0, 0.0, 16.86], [7.12, 3.9, 18.03], [0.31, 6.57, 18.03], [3.9, 3.95, 18.18], [3.52, 6.52, 18.18], [1.8, 2.8, 18.4], [5.62, 7.67, 18.4], [5.51, 2.43, 18.65], [1.91, 8.03, 18.65], [0.19, 1.29, 18.86], [7.24, 9.18, 18.86], [3.4, 1.34, 19.01], [4.02, 9.13, 19.01], [3.71, 5.23, 20.19], [3.71, 10.46, 20.36], [1.84, 6.63, 20.34], [5.5, 3.77, 20.46], [1.85, 9.72, 20.38], [5.58, 0.66, 20.39], [1.91, 3.83, 20.49], [5.59, 6.58, 20.37], [0.02, 0.02, 20.39], [0.02, 5.17, 20.63], [7.18, 9.2, 21.91], [0.36, 1.35, 21.71], [3.93, 9.13, 21.86], [3.52, 1.3, 21.88], [1.78, 7.95, 22.05], [5.64, 2.39, 22.21], [5.59, 7.64, 22.35], [1.92, 2.73, 22.63], [0.15, 6.45, 22.54], [7.28, 3.87, 22.64], [3.45, 6.38, 22.53], [4.11, 3.69, 23.29], [3.75, 10.44, 23.77], [3.66, 5.33, 24.05], [1.85, 1.16, 24.12], [5.42, 8.86, 24.21], [1.85, 4.64, 24.2], [5.54, 6.02, 24.1], [2.04, 8.86, 24.04], [5.67, 1.07, 23.91], [7.32, 5.06, 24.2], [0.04, 10.38, 24.08], [6.63, 3.87, 25.43], [0.3, 6.56, 25.39], [3.54, 6.37, 25.73], [5.84, 7.67, 25.85], [1.87, 7.88, 25.86], [0.11, 9.26, 26.18], [0.18, 6.82, 49.68], [2.3, 5.71, 50.42], [3.55, 6.59, 48.24], [6.09, 5.76, 48.08], [7.28, 6.61, 46.06], [2.22, 5.66, 46.11], [3.57, 6.6, 44.05], [6.11, 5.77, 44.05], [7.27, 6.61, 42.02], [2.2, 5.66, 42.02], [3.57, 6.6, 39.98], [6.11, 5.77, 39.98], [7.27, 6.61, 37.95], [2.2, 5.66, 37.95], [3.57, 6.6, 35.92], [6.11, 5.77, 35.92], [7.27, 6.61, 33.88], [2.2, 5.66, 33.88], [3.56, 6.63, 31.87], [6.07, 5.73, 31.96], [7.24, 6.64, 30.03], [2.08, 5.53, 29.92], [3.73, 6.65, 28.33], [6.13, 5.84, 28.09], [5.13, 10.31, 49.68], [7.25, 9.2, 50.42], [1.08, 10.08, 48.24], [3.61, 9.25, 48.08], [4.81, 10.1, 46.06], [7.17, 9.15, 46.11], [1.1, 10.09, 44.05], [3.63, 9.26, 44.05], [4.79, 10.1, 42.02], [7.15, 9.14, 42.02], [1.1, 10.09, 39.98], [3.63, 9.26, 39.98], [4.79, 10.1, 37.95], [7.15, 9.14, 37.95], [1.1, 10.09, 35.92], [3.63, 9.26, 35.92], [4.79, 10.1, 33.88], [7.15, 9.14, 33.88], [1.1, 10.13, 31.87], [3.63, 9.3, 31.82], [4.77, 10.16, 29.77], [7.11, 9.15, 29.87], [0.97, 10.31, 27.9], [3.65, 9.26, 27.7], [2.65, 3.33, 49.68], [4.78, 2.22, 50.42], [6.03, 3.1, 48.24], [1.14, 2.27, 48.08], [2.33, 3.12, 46.06], [4.7, 2.17, 46.11], [6.05, 3.11, 44.05], [1.16, 2.28, 44.05], [2.32, 3.12, 42.02], [4.67, 2.17, 42.02], [6.05, 3.11, 39.98], [1.16, 2.28, 39.98], [2.32, 3.12, 37.95], [4.67, 2.17, 37.95], [6.05, 3.11, 35.92], [1.16, 2.28, 35.92], [2.32, 3.12, 33.88], [4.67, 2.17, 33.88], [6.01, 3.04, 31.73], [1.18, 2.3, 31.84], [2.33, 2.96, 29.73], [4.78, 2.2, 29.51], [6.52, 3.33, 27.54], [1.5, 2.35, 27.51]], "relaxed_positions_A": [[3.77, 9.03, 7.18], [2.03, 7.79, 7.42], [5.39, 7.5, 7.53], [0.13, 6.5, 7.6], [3.51, 6.34, 7.67], [4.54, 3.68, 8.18], [3.72, 10.34, 9.1], [3.82, 4.97, 9.12], [1.89, 1.14, 9.19], [5.85, 8.8, 9.05], [1.84, 4.64, 9.08], [5.58, 5.99, 9.24], [1.73, 8.83, 9.19], [5.5, 1.01, 9.48], [0.07, 5.37, 9.28], [7.42, 10.43, 9.6], [7.05, 3.77, 10.16], [0.27, 6.44, 10.76], [3.79, 3.91, 10.79], [3.56, 6.52, 10.76], [1.8, 2.71, 10.71], [5.55, 7.63, 10.97], [5.46, 2.42, 11.11], [1.97, 7.98, 11.24], [0.2, 1.31, 11.44], [7.22, 9.14, 11.46], [3.35, 1.37, 11.65], [3.98, 9.22, 11.39], [3.68, 5.2, 12.71], [3.71, 0.0, 12.93], [1.86, 6.69, 12.93], [5.57, 3.78, 12.93], [1.86, 9.76, 12.93], [5.57, 0.7, 12.93], [1.86, 3.88, 12.93], [5.57, 6.58, 12.93], [0.0, 0.0, 12.94], [0.0, 5.23, 13.13], [7.12, 9.13, 14.31], [0.31, 1.34, 14.31], [3.9, 9.18, 14.46], [3.52, 1.29, 14.46], [1.8, 8.03, 14.67], [5.62, 2.43, 14.67], [5.51, 7.67, 14.93], [1.91, 2.8, 14.93], [0.19, 6.52, 15.14], [7.24, 3.95, 15.14], [3.4, 6.57, 15.29], [4.02, 3.9, 15.29], [3.71, 0.0, 16.47], [3.71, 5.23, 16.65], [1.86, 1.45, 16.66], [5.57, 9.01, 16.66], [1.86, 4.53, 16.66], [5.57, 5.94, 16.66], [1.86, 9.12, 16.66], [5.57, 1.35, 16.66], [0.0, 5.23, 16.67], [0.0, 0.0, 16.86], [7.12, 3.9, 18.03], [0.31, 6.57, 18.03], [3.9, 3.95, 18.18], [3.52, 6.52, 18.18], [1.8, 2.8, 18.4], [5.62, 7.67, 18.4], [5.51, 2.43, 18.65], [1.91, 8.03, 18.65], [0.19, 1.29, 18.86], [7.24, 9.18, 18.86], [3.4, 1.34, 19.01], [4.02, 9.13, 19.01], [3.71, 5.23, 20.19], [3.71, 10.46, 20.37], [1.84, 6.64, 20.34], [5.5, 3.77, 20.46], [1.85, 9.73, 20.38], [5.58, 0.66, 20.39], [1.91, 3.83, 20.49], [5.59, 6.57, 20.37], [0.01, 0.03, 20.39], [0.02, 5.17, 20.64], [7.17, 9.19, 21.89], [0.36, 1.35, 21.72], [3.93, 9.13, 21.85], [3.52, 1.3, 21.88], [1.77, 7.95, 22.05], [5.64, 2.39, 22.2], [5.58, 7.63, 22.36], [1.92, 2.73, 22.64], [0.15, 6.46, 22.54], [7.27, 3.88, 22.63], [3.45, 6.39, 22.55], [4.1, 3.69, 23.28], [3.76, 10.45, 23.78], [3.67, 5.33, 24.06], [1.85, 1.16, 24.13], [5.43, 8.86, 24.2], [1.84, 4.65, 24.19], [5.53, 6.02, 24.1], [2.03, 8.87, 24.02], [5.67, 1.07, 23.9], [7.33, 5.07, 24.2], [0.04, 10.38, 24.06], [6.65, 3.88, 25.42], [0.3, 6.58, 25.37], [3.52, 6.35, 25.75], [5.85, 7.69, 25.87], [1.87, 7.89, 25.85], [0.12, 9.29, 26.16], [0.19, 6.8, 49.66], [2.31, 5.69, 50.4], [3.57, 6.57, 48.22], [6.1, 5.74, 48.06], [7.3, 6.59, 46.04], [2.24, 5.64, 46.1], [3.58, 6.58, 44.03], [6.12, 5.75, 44.03], [7.28, 6.59, 42.0], [2.21, 5.64, 42.0], [3.58, 6.58, 39.97], [6.12, 5.75, 39.96], [7.28, 6.59, 37.93], [2.21, 5.64, 37.93], [3.58, 6.58, 35.9], [6.12, 5.75, 35.9], [7.28, 6.59, 33.86], [2.21, 5.64, 33.86], [3.56, 6.6, 31.83], [6.07, 5.72, 31.94], [7.23, 6.63, 30.01], [2.07, 5.51, 29.89], [3.71, 6.58, 28.25], [6.14, 5.82, 28.07], [5.14, 10.29, 49.66], [7.26, 9.18, 50.4], [1.09, 10.06, 48.22], [3.62, 9.23, 48.06], [4.82, 10.08, 46.04], [7.18, 9.13, 46.1], [1.11, 10.07, 44.03], [3.64, 9.24, 44.03], [4.8, 10.08, 42.0], [7.16, 9.13, 42.0], [1.11, 10.07, 39.97], [3.64, 9.24, 39.96], [4.8, 10.08, 37.93], [7.16, 9.13, 37.93], [1.11, 10.07, 35.9], [3.64, 9.24, 35.9], [4.8, 10.08, 33.86], [7.16, 9.13, 33.86], [1.1, 10.11, 31.85], [3.63, 9.28, 31.81], [4.77, 10.14, 29.76], [7.11, 9.14, 29.84], [1.02, 10.29, 27.9], [3.66, 9.23, 27.71], [2.67, 3.31, 49.66], [4.79, 2.2, 50.4], [6.04, 3.08, 48.22], [1.15, 2.25, 48.06], [2.35, 3.1, 46.04], [4.71, 2.15, 46.1], [6.06, 3.09, 44.03], [1.17, 2.27, 44.03], [2.33, 3.1, 42.0], [4.68, 2.15, 42.0], [6.06, 3.09, 39.97], [1.17, 2.27, 39.96], [2.33, 3.1, 37.93], [4.68, 2.15, 37.93], [6.06, 3.09, 35.9], [1.17, 2.27, 35.9], [2.33, 3.1, 33.86], [4.68, 2.15, 33.86], [6.02, 3.04, 31.71], [1.18, 2.29, 31.81], [2.34, 2.95, 29.71], [4.78, 2.18, 29.49], [6.53, 3.31, 27.54], [1.52, 2.33, 27.49]], "largest_force_eV_per_A": 0.073}, "notes_on_the_results": {"warnings": ["Y₃TaO₇'s bare levels, and so the dipole, are those of its partly filled plane, and may be far from a real surface's. So may the line-up, where the crystals hardly bond."]}, "run_times": ["structure search with the learned potential PET-MAD and D3 (182 atoms): 1,201 s on 16 vCPUs (AMD EPYC).", "r²SCAN+rVV10 potentials and edges of a bulk crystal in our DFT code, 2 runs (4 to 22 atoms): 6 to 15 s each on 16 vCPUs (AMD EPYC).", "HSE06 band edges of a bulk crystal in our DFT code (22 atoms): 13 s on 60 vCPUs (AMD EPYC).", "HSE06 band edges of a bulk crystal in our DFT code (4 atoms): 7 s on 16 vCPUs (AMD EPYC).", "r²SCAN+rVV10 relaxation of a slab in our DFT code, 7 runs (72 to 182 atoms): 97 to 1,062 s each on 16 vCPUs (AMD EPYC, Intel Xeon).", "r²SCAN+rVV10 single point of a slab in our DFT code, 7 runs (72 to 182 atoms): 54 to 437 s each on 16 vCPUs (AMD EPYC, Intel Xeon)."]}